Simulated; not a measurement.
{"reaction": "NbH3Cp2 + HI → NbH2Cp2I + H2", "what": "Protolysis in the gas: the I of HI takes the place of H on Nb, and that leaves with its H.", "abbreviations": {"Cp": "cyclopentadienyl, C5H5"}, "about": "One reaction of two uncharged molecules in the gas. The first is a precursor for atomic layer or chemical vapour deposition, a fragment of one or the product of its earlier exchanges, and the other a co-reactant, etchant, by-product or radical that it may meet. Such reactions run where doses overlap, and are only analogues of those on a surface. The reaction was listed by rule, so the same pair may react faster in another way, and its molecules may never have been made. Each is taken as a monomer, though some, such as BH3 and many of Al's, dimerise. Formulas show which atoms are joined, and no multiple bonds.", "method": {"program": "PySCF 2.15.1, in Gaussian basis sets with density fitting. Elements beyond Kr have scalar-relativistic core potentials, and lighter ones no relativity.", "search": "The learned potential OrbMol-v2 searched each molecule's shapes, conformers and spins. It sought the path from random guesses with the bonds half made, and by drawing the free molecules together, and followed each saddle down on both sides. Isomers of one complex are taken to interconvert freely.", "structures": "The lowest few forms of each molecule and the lowest path's saddles were relaxed in ωB97X-D3(BJ), in def2-TZVP with def2-SVP on C and H. So were that path's intermediates, and the reactants' complex and the deepest one where the potential binds them by over 34 kJ/mol, in one whole spin. That functional also gave the harmonic vibrations (by finite differences), the dipoles, the Mayer bond orders and the Hirshfeld charges, whose free atoms are spherical, spin-restricted Hartree–Fock ones.", "energies": "Single points on those structures in def2-TZVPD, with no counterpoise correction. ωB97M-V is the main method, and each molecule has the spin that is lowest in it. Open shells are unrestricted, and so is a singlet saddle, pair's complex or molecule with a partly filled d shell, where ωB97X-D3(BJ) finds that lower. Those states were tested for stability only in that functional, from which the others start. The d⁰ molecules of Cr, Ru and Os were tested too, unless a doubt says otherwise, but are taken as open shells only where all four functionals prefer that by 8 kJ/mol or more, since exact exchange favours it. Other singlet molecules are restricted and untested. r²SCAN has no exact exchange, and usually puts barriers too low. Spin–orbit coupling is left out, but for the levels of free O, OH and halogen atoms, which are from separate first-order PBE0 runs in our DFT code.", "thermal_terms": "Ideal gases at 1 bar, of rigid rotors with unscaled harmonic vibrations, each in one conformer. The entropy of modes under about 100 cm⁻¹ is damped by Grimme's formula. All the methods share these terms.", "rates": "Transition-state theory from the free reactants over each saddle, with Eckart's tunnelling. That is in series with their meeting, as hard spheres 5 Å across, and with the products' parting, by detailed balance with such a meeting (or for a single product, with its falling apart at kT/h). They're forward rates, in the limit of high pressure, with any complex in a steady state. An error of 10 kJ/mol changes one eightfold at 300 °C. The shared entropies' error can be tenfold too, and isn't in the spread."}, "known_errors": ["Against measurements on small molecules, ωB97M-V missed three of our five marks. Its reaction enthalpies are off by 7 kJ/mol on average (8%) in 27 cases with no transition metal, which passed, and by 20 (24%) in 14 with one, which missed. Its 16 rates of abstraction are off threefold on average, which passed. Its 12 other rates are off twentyfold, and their changes between like cases by 106%, which missed. The worst are its only two of transition metals: Ti(NMe2)4 with NH3 is ten million times too slow, for no known reason, and Fe(CO)4 with H2, which changes spin, 20,000 times too fast. Its 20 activation energies are off by 7 kJ/mol (42%), which missed. In that order CCSD(T), which lacks that Ti case, is off by 6%, 16%, elevenfold, eightfold and 21%. Four more cases have no calculated rate. Nearly all the rates are of silanes and germanes, and none is of Mo, W, Ru, Rh or Ir, nor of an exchange between centres, a silylation, an addition to an oxo or a transfer of O.", "In 47 random cases with a rate, most of them small, a separate search from other random starts gave one over ten times higher in 1 (2%), by 300,000 times, and over ten times lower in 2.", "DFT refines only the potential's lowest saddle for a stage, unless that fails. "], "molecules": {"NbH3Cp2": {"spin": "singlet", "reacting_bonds": ["Nb–H 1.74 Å, order 0.85"], "charges_e": ["Nb +0.41"], "dipole_D": 2.47, "symmetry_number": 2}, "HI": {"spin": "singlet", "reacting_bonds": ["H–I 1.61 Å, order 0.99"], "dipole_D": 0.51, "symmetry_number": 1}, "NbH2Cp2I": {"spin": "singlet", "reacting_bonds": ["Nb–I 2.84 Å, order 0.96"], "charges_e": ["Nb +0.46"], "dipole_D": 6.69, "symmetry_number": 2}, "H2": {"spin": "singlet", "reacting_bonds": ["H–H 0.76 Å, order 1.00"], "dipole_D": 0.0, "symmetry_number": 2}}, "reaction_enthalpy_at_298_K_kJ_mol": {"ωB97M-V": -89.9, "PW6B95-D3(BJ)": -102.6, "PBE0-D3(BJ)": -96.2, "r²SCAN-D4": -93.4, "range": "12.7 kJ/mol, 13% of their mean size", "signs": "agree"}, "of_which_zero_point_kJ_mol": -1.4, "reaction_entropy_at_298_K_J_mol_K": -33.2, "ωB97M-V_reaction_free_energy_at_1_bar_kJ_mol": {"100 °C": -77.3, "200 °C": -73.8, "300 °C": -70.4, "400 °C": -67.0}, "paths": [{"whole_spin": "singlet", "tries": 256, "path": "The lowest found. A lower one may exist.", "stages": [{"saddle_between": "the reactants' complex and the products' complex, by descents on the potential, whose saddle is like this one", "imaginary_mode_cm-1": "462i", "enthalpy_over_the_free_reactants_at_298_K_kJ_mol": {"ωB97M-V": 41.7, "PW6B95-D3(BJ)": 28.4, "PBE0-D3(BJ)": 34.7, "r²SCAN-D4": 38.2, "range": "13.3 kJ/mol, 37% of their mean size", "signs": "agree"}, "of_which_zero_point_kJ_mol": 3.6, "entropy_at_298_K_J_mol_K": -123.3, "parting": ["Nb–H 2.62 Å, order 0.15", "H–I 2.71 Å, order 0.03"], "forming": ["Nb–I 3.57 Å, order 0.38", "H–H 0.77 Å, order 0.82"], "other_bonds_between_the_two": ["Nb–H 2.67 Å, order 0.14"], "charge_on_the_first_reactants_atoms_e": 0.55, "structure_Å": "Nb 0.00 0.00 0.00; C 0.65 0.45 2.22; H 1.46 -0.07 2.72; C 0.76 1.67 1.48; H 1.67 2.23 1.30; C -0.56 2.07 1.11; H -0.82 2.93 0.49; C -1.47 1.09 1.55; H -2.54 1.09 1.34; C -0.72 0.08 2.23; H -1.14 -0.79 2.74; C 0.42 -1.66 -1.62; H 1.29 -1.62 -2.28; C -0.88 -1.18 -1.91; H -1.17 -0.59 -2.79; C -1.72 -1.45 -0.82; H -2.76 -1.13 -0.73; C -0.95 -2.14 0.16; H -1.32 -2.54 1.11; C 0.37 -2.30 -0.34; H 1.18 -2.85 0.14; H 1.64 0.28 -0.50; H 1.45 -0.66 0.55; H 1.02 1.68 -1.74; I -2.43 1.90 -1.80; H 0.28 1.86 -1.89"}], "lowest_complexes_found": [{"what": "the reactants' complex", "enthalpy_over_the_free_reactants_at_298_K_kJ_mol": {"ωB97M-V": -21.9, "PW6B95-D3(BJ)": -27.8, "PBE0-D3(BJ)": -33.1, "r²SCAN-D4": -31.0, "range": "11.2 kJ/mol, 39% of their mean size", "signs": "agree"}, "entropy_at_298_K_J_mol_K": -134.1, "parting": ["Nb–H 1.75 Å, order 0.78", "H–I 1.66 Å, order 0.83"], "forming": ["Nb–I 4.32 Å, order 0.07", "H–H 1.50 Å, order 0.10"], "charge_on_the_first_reactants_atoms_e": 0.07}]}], "rates": {"°C": [100, 200, 300, 400], "log10_rate_constant_cm3_per_molecule_and_s": {"ωB97M-V": [-18.7, -17.3, -16.4, -15.8], "PW6B95-D3(BJ)": [-16.8, -15.9, -15.2, -14.7], "PBE0-D3(BJ)": [-17.7, -16.6, -15.8, -15.2], "r²SCAN-D4": [-18.2, -17.0, -16.1, -15.5], "range": [1.9, 1.4, 1.2, 1.1]}, "ωB97M-V_log10_chance_per_collision": [-9.1, -7.8, -6.9, -6.3], "ωB97M-V_limited_at_300_°C_by": "a saddle", "ωB97M-V_tunnelling_factor_at_the_highest_saddle": [1.1, 1.1, 1.1, 1.0]}, "run_times": ["search over shapes, conformers and spins, with the learned potential OrbMol-v2, 4 runs (2 to 24 atoms): 7 to 170 s each on 4 vCPUs (AMD EPYC, Intel Xeon).", "ωB97X-D3(BJ) relaxations and vibrations, and single points in four functionals, in PySCF, 2 runs (24 atoms): 2,038 to 4,755 s each on 8 vCPUs (AMD EPYC, Intel Xeon).", "ωB97X-D3(BJ) relaxations and vibrations, and single points in four functionals, in PySCF, 2 runs (2 atoms): 8 to 11 s each on 4 vCPUs (AMD EPYC).", "search for a reaction's path, with the learned potential OrbMol-v2, 2 runs (26 atoms): 1,877 to 2,512 s each on 16 vCPUs (AMD EPYC).", "ωB97X-D3(BJ) saddle search and vibrations, and single points in four functionals, in PySCF (26 atoms): 2,041 s on 16 vCPUs (AMD EPYC).", "ωB97X-D3(BJ) relaxation of a complex, its vibrations, and single points in four functionals, in PySCF (26 atoms): 3,189 s on 16 vCPUs (AMD EPYC)."]}